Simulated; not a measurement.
{"property": "energy of a planar fault", "host": "HfC", "host_structure": "rock-salt", "fault": "coherent twin boundary through the anions on (1 1 1)", "series": ["The coherent twin boundary through the anions on (1 1 1) in rock-salt crystals", "Planar faults in rock-salt HfC"], "definition": "The energy is the excess over the perfect crystal, for each unit of the fault's area. The crystal is mirrored across the boundary.", "method": "r²SCAN, with plane waves and PAW, in a periodic cell of 28 atoms with no vacuum, and two boundaries in its 38 Å. The learned potential PET-MAD relaxed 4 shaken starts, and 4 in cells doubled in the plane. r²SCAN relaxed the ideal structure, the potential's lowest and a shake of the best, with the atoms and the cell's third vector free. No atom was added or removed. The plane waves faded out smoothly about a cutoff of 390 eV, with Gaussian smearing of 0.2 eV, and energies are taken to zero width. It was relaxed on 13×13×1 k-points, and its energy is on 25×25×2. The DFT code's search for lower electronic states ran on each final structure, and included magnetic ones. PBEsol, RPBE and LDA repeated it as single points on r²SCAN's structures, at 390, 390 and 390 eV. The structures were scaled by 0.993 for PBEsol, 1.008 for RPBE and 0.986 for LDA, which brings the pure host to that functional's own volume. There is no spin–orbit coupling, and no vibration or temperature. Neighbours are listed out to 2.83 Å, or to 1.22 times the nearest one's distance if that is more.", "known_errors": "Boundaries of this sort haven't been checked against measurements. Cells half as long again moved 14 faults' energies by 1.2 mJ/m² (0.5%) on average, and at most by 9 (2.5%). A search with about three times the starts changed none of 19 boundaries drawn at random. A metal's expansion is an estimate, corrected by the finer mesh's stress and a guessed stiffness, and can differ by 0.05 Å from its relaxed structure's.", "fault_energy_mJ_per_m2": {"r2SCAN": 1859, "PBEsol": 1914, "RPBE": 1713, "LDA": 1994}, "agreement": "The methods agree on the sign. They span 281, or 15% of their mean size.", "at_the_fault_r2SCAN": {"energy_for_each_cell_of_the_plane_meV": 1081.8, "area_of_that_cell_ang2": 9.33, "on_the_coarser_mesh_mJ_per_m2": 1888, "expansion_along_the_normal_ang": 0.2, "nearest_inequivalent_atoms": [{"element": "C", "height_ang": -5.45, "neighbours_ang": "3 Hf at 2.300, 3 Hf at 2.334", "bader_charge_e": -2.08}, {"element": "Hf", "height_ang": -4.15, "neighbours_ang": "3 C at 2.300, 3 C at 2.351", "bader_charge_e": 2.06}, {"element": "C", "height_ang": -2.75, "neighbours_ang": "3 Hf at 2.290, 3 Hf at 2.351", "bader_charge_e": -2.08}, {"element": "Hf", "height_ang": -1.47, "neighbours_ang": "3 C at 2.290, 3 C at 2.397", "bader_charge_e": 2.05}, {"element": "C", "height_ang": 0.0, "neighbours_ang": "6 Hf at 2.397", "bader_charge_e": -1.93}]}, "starts_on_the_coarser_mesh_r2SCAN": [{"start": "the ideal structure", "atoms": 28, "energy_mJ_per_m2": 1888, "sideways_move_from_the_ideal_ang": 0.0, "ended": "as the one given"}, {"start": "the potential's lowest", "atoms": 28, "energy_mJ_per_m2": 1888, "sideways_move_from_the_ideal_ang": 0.01}, {"start": "a shake of the best", "atoms": 28, "energy_mJ_per_m2": 1888, "sideways_move_from_the_ideal_ang": 0.0}], "perfect_crystal_r2SCAN": {"space_group": "Fm-3m (225)", "unstrained_cell_to_which_the_indices_refer": {"a_ang": 4.641, "b_ang": 4.641, "c_ang": 4.641, "alpha": 90.0, "beta": 90.0, "gamma": 90.0}, "bulk_modulus_at_fixed_shape_and_sites_GPa": 245, "atoms": [{"element": "C", "neighbours_ang": "6 Hf at 2.320", "bader_charge_e": -2.07}, {"element": "Hf", "neighbours_ang": "6 C at 2.320", "bader_charge_e": 2.06}]}, "structure_r2SCAN": {"space_group": "P6_3/mmc (194)", "cell_ang": [[3.282, 0.0, 0.0], [1.641, 2.842, 0.0], [0.0, 0.0, 37.922]], "atoms_ang": ["Hf 1.641 0.947 -0.185", "C 3.282 1.895 1.158", "Hf 0.000 0.000 2.482", "C 1.641 0.947 3.846", "Hf 3.282 1.895 5.150", "C 0.000 0.000 6.541", "Hf 1.641 0.947 7.827", "C 3.282 1.895 9.295", "Hf 1.641 0.947 10.764", "C 0.000 0.000 12.050", "Hf 3.282 1.895 13.441", "C 1.641 0.947 14.745", "Hf 0.000 0.000 16.109", "C 3.282 1.895 17.433", "Hf 1.641 0.947 18.776", "C 0.000 0.000 20.119", "Hf 3.282 1.895 21.442", "C 1.641 0.947 22.806", "Hf 0.000 0.000 24.110", "C 3.282 1.895 25.502", "Hf 1.641 0.947 26.788", "C 0.000 0.000 28.256", "Hf 1.641 0.947 29.725", "C 3.282 1.895 31.011", "Hf 0.000 0.000 32.402", "C 1.641 0.947 33.706", "Hf 3.282 1.895 35.070", "C 0.000 0.000 36.394"]}, "run_times": ["r²SCAN relaxation of the perfect crystal, in the DFT code (2 atoms): 18 s on 8 vCPUs (AMD EPYC).", "a search of a boundary's structures on the learned potential PET-MAD (28 atoms): 46 s on 16 vCPUs (AMD EPYC).", "r²SCAN relaxation of a fault, with single points of it and of the perfect crystal, in the DFT code (28 atoms): 576 s on 16 vCPUs (AMD EPYC).", "PBEsol search for the perfect crystal's volume, in the DFT code (2 atoms): 9 s on 8 vCPUs (AMD EPYC 9755).", "PBEsol single points on r²SCAN's structures, in the DFT code (28 atoms): 302 s on 16 vCPUs (AMD EPYC 9755).", "RPBE search for the perfect crystal's volume, in the DFT code (2 atoms): 9 s on 8 vCPUs (AMD EPYC 9755).", "RPBE single points on r²SCAN's structures, in the DFT code (28 atoms): 291 s on 16 vCPUs (AMD EPYC 9755).", "LDA search for the perfect crystal's volume, in the DFT code (2 atoms): 8 s on 8 vCPUs (AMD EPYC 9755).", "LDA single points on r²SCAN's structures, in the DFT code (28 atoms): 363 s on 16 vCPUs (AMD EPYC 9755)."]}